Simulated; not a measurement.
{"material": "Fm-3m BaO(100) on R-3m YOF(0001)", "family": "junctions of semiconductors and insulators", "design": {"substrate": "YOF", "film": "BaO", "fit": 1}, "method": "One abrupt interface between two stoichiometric slabs in vacuum, at 0 K, with the film strained to the substrate. Indices are on the axes of each space group's standard setting. Each crystal was relaxed beforehand in r²SCAN+rVV10 in VASP. The learned potential PET-MAD ranked its faces and endings, and with D3 chose the arrangement, and but for magnetic metals and some other magnets set the film's thinning and inner displacements and each slab's far face, which DFT holds as they are. r²SCAN+rVV10 in our DFT code (PAW, 480 eV, dipole correction) relaxed up to 6 Å on each side of the interface, and the same atoms of each slab alone, for up to three pairs of endings. The values are those of the pair with the highest work of separation less the cost of its two cuts, which is the potential's less what the bare slabs gain in DFT. Band edges are those of the unstrained bulk crystals in HSE06, plus any spin–orbit shift from r²SCAN in VASP, lined up by the atoms' potentials in each slab's middle, and followed to the interface along any field there.", "check_against_measurements": {"summary": "The valence offsets were compared with published measurements on 103 pairs, whatever face was measured, and the conduction offsets on 40, many of them derived from measured gaps. They were 0.91 and 0.93 eV off (root mean square). Half of the valence offsets were within 0.38 eV, but 19 missed by over 1 eV, and the worst by 3.9 eV. Sorted afterwards, those with a face that is said to be made neutral by a partly filled plane, or with a warning of a field, did no better than predicting no change, and those with a gap of over 6 eV were about 1.2 eV off. The work and the dipole are unchecked. About a fifth of the library was added after this comparison: most of its magnets, ordered alloys and semimetals, every crystal of over 24 atoms, and those with Pr, Nd or a noble gas.", "properties": {"valence offset": {"bar": "missed, with a mean error in a change of 0.92 eV, against a bar of 0.35 and 1.76 for predicting no change", "least_change_taken_as_resolved": "0.95 eV"}, "conduction offset": {"bar": "missed, with a mean error in a change of 0.70 eV, against a bar of 0.35 and 1.42 for predicting no change", "least_change_taken_as_resolved": "0.95 eV"}}}, "known_limit": "Our DFT code often warns that a k-mesh, which is shifted off Γ, lacks the crystal's symmetry. For 107 bulk crystals with that warning, the HSE06 gaps were within 0.1 eV of VASP's. Its effect on the slabs is untested.", "warnings": ["Nothing tests how far the two crystals would react in time, or whether this interface could be grown. Other faces, endings or oxygen contents can give very different values."], "substrate": {"formula": "YOF", "space_group": "R-3m", "lattice_lengths_A": [3.786, 3.786, 18.832], "face": "(0001)", "cells_in_the_ending": 1, "outer_planes_before_relaxing": "F, Y at 1.0 Å, O at 1.6 Å", "on_the_relaxed_bare_face": "each element's outermost atom lies at a depth of 0.0 Å for F, 1.1 Å for Y and 1.6 Å for O", "hse06_gap_eV": 6.66, "r2scan_rvv10_gap_without_spin_orbit_coupling_eV": 5.47, "spin_orbit_coupling_included": true, "bare_ionisation_energy_eV": 7.53, "bare_electron_affinity_eV": 0.87}, "film": {"formula": "BaO", "space_group": "Fm-3m", "lattice_lengths_A": [5.516, 5.516, 5.516], "face": "(100)", "cells_in_the_ending": 1, "outer_planes_before_relaxing": "BaO, BaO at 2.8 Å", "on_the_relaxed_bare_face": "each element's outermost atom lies at a depth of 0.0 Å for Ba and 0.1 Å for O", "note": "The lattice lengths are the unstrained crystal's, and the bare levels the strained film's.", "hse06_gap_eV": 3.23, "r2scan_rvv10_gap_without_spin_orbit_coupling_eV": 2.27, "spin_orbit_coupling_included": true, "bare_ionisation_energy_eV": 3.97, "bare_electron_affinity_eV": 0.75}, "fit": "5 cells of BaO(100) on 6 of YOF(0001), with [011] along [1-210], in 74.5 Å² and 178 atoms; the film is strained by +0.9% and −2.9% in the plane and +0.9% along its normal", "values": {"valence_offset_eV": 3.46, "conduction_offset_eV": 0.03, "work_of_separation_J_per_m2": 0.32, "shortest_distance_across_A": 2.91, "interface_dipole_eV": -0.1, "alignment": "between types I and II, as the two conduction edges are nearly level"}, "standard_errors": {}, "definitions": {"valence_offset_eV": "The film's valence edge less the substrate's.", "conduction_offset_eV": "The film's conduction edge less the substrate's.", "work_of_separation_J_per_m2": "The energy to part the interface into two relaxed slabs, with the film still strained.", "shortest_distance_across_A": "The shortest distance between an atom of the substrate and one of the film.", "interface_dipole_eV": "How far joining raises the film's levels against the substrate's, from where a common vacuum level puts them."}, "search": ["the learned potential PET-MAD, with D3's dispersion, relaxed 32 placings, and has a work of separation of 0.62 J/m² for this one", "YOF ends, before relaxing and in one cell of its face, in F, Y at 1.0 Å, O at 1.6 Å", "BaO ends, before relaxing and in one cell of its face, in BaO, BaO at 2.8 Å"], "other_endings": [], "bonding": "shortest distance across 2.91 Å (Ba–F, the film's atom first); contacts within 1.17 times their covalent radii and 0.7 Å of both atoms' shortest: Ba–F 5.4 per nm² at 2.91–3.16 Å", "structure": {"cell_A": [[3.786, 0.0, 0.0], [0.0, 19.673, 0.0], [0.0, 0.0, 50.4]], "symbols": "F Y O O Y F F Y O O Y F F Y O O Y F F Y O O Y F F Y O O Y F F Y O O Y F F Y O O Y F F Y O O Y F F Y O O Y F F Y O O Y F F Y O O Y F F Y O O Y F F Y O O Y F F Y O O Y F F Y O O Y F F Y O O Y F F Y O O Y F F Y O O Y F Ba O Ba O Ba O Ba O Ba O Ba O Ba O Ba O Ba O Ba O Ba O Ba O Ba O Ba O Ba O Ba O Ba O Ba O Ba O Ba O Ba O Ba O Ba O Ba O Ba O Ba O Ba O Ba O Ba O Ba O Ba O Ba O Ba O Ba O Ba O", "substrate_atoms": 108, "positions_from_the_learned_potential_A": [[1.9, 1.1, 6.67], [0.0, 2.19, 7.73], [0.0, 0.0, 8.31], [0.0, 2.19, 9.99], [1.89, 3.28, 10.55], [1.89, 1.09, 11.61], [1.89, 3.28, 12.97], [1.89, 1.09, 14.02], [0.0, 2.19, 14.57], [1.89, 1.09, 16.29], [0.0, 2.19, 16.84], [0.0, 0.0, 17.89], [0.0, 2.18, 19.32], [1.89, 3.28, 20.32], [1.9, 1.1, 20.93], [1.9, 3.3, 22.63], [1.91, 1.1, 23.16], [0.05, 2.24, 24.31], [0.0, 4.38, 6.67], [1.89, 5.46, 7.73], [1.89, 3.28, 8.31], [1.89, 5.47, 9.99], [3.79, 6.56, 10.55], [0.0, 4.37, 11.61], [3.79, 6.56, 12.97], [0.0, 4.37, 14.02], [1.89, 5.46, 14.57], [3.79, 4.37, 16.29], [1.89, 5.46, 16.84], [1.89, 3.28, 17.89], [1.89, 5.45, 19.3], [3.78, 6.55, 20.28], [0.0, 4.37, 20.91], [3.78, 6.58, 22.57], [3.78, 4.42, 23.14], [1.83, 5.58, 24.27], [1.9, 7.65, 6.67], [0.0, 8.74, 7.73], [0.0, 6.56, 8.31], [0.0, 8.74, 9.99], [1.89, 9.84, 10.55], [1.89, 7.65, 11.61], [1.89, 9.84, 12.97], [1.89, 7.65, 14.02], [0.0, 8.74, 14.57], [1.89, 7.65, 16.29], [0.0, 8.74, 16.84], [0.0, 6.56, 17.89], [3.78, 8.74, 19.27], [1.89, 9.84, 20.25], [1.89, 7.65, 20.85], [1.9, 9.85, 22.52], [1.9, 7.69, 23.07], [0.06, 8.8, 24.21], [0.0, 10.93, 6.67], [1.89, 12.02, 7.73], [1.89, 9.84, 8.31], [1.89, 12.02, 9.99], [3.79, 13.12, 10.55], [0.0, 10.93, 11.61], [3.79, 13.12, 12.97], [0.0, 10.93, 14.02], [1.89, 12.02, 14.57], [3.79, 10.93, 16.29], [1.89, 12.02, 16.84], [1.89, 9.84, 17.89], [1.89, 12.04, 19.27], [0.0, 13.12, 20.26], [0.0, 10.93, 20.83], [3.78, 13.1, 22.55], [3.78, 10.92, 23.04], [1.84, 11.96, 24.22], [1.9, 14.21, 6.67], [0.0, 15.3, 7.73], [0.0, 13.12, 8.31], [0.0, 15.3, 9.99], [1.89, 16.39, 10.55], [1.89, 14.21, 11.61], [1.89, 16.39, 12.97], [1.89, 14.21, 14.02], [0.0, 15.3, 14.57], [1.89, 14.21, 16.29], [0.0, 15.3, 16.84], [0.0, 13.12, 17.89], [0.0, 15.32, 19.3], [1.9, 16.4, 20.3], [1.89, 14.21, 20.86], [1.9, 16.37, 22.61], [1.9, 14.16, 23.08], [0.04, 15.2, 24.27], [0.0, 17.49, 6.67], [1.89, 18.58, 7.73], [1.89, 16.39, 8.31], [1.89, 18.58, 9.99], [3.79, 0.0, 10.55], [0.0, 17.49, 11.61], [3.79, 19.67, 12.97], [0.0, 17.49, 14.02], [1.89, 18.58, 14.57], [3.79, 17.49, 16.29], [1.89, 18.58, 16.84], [1.89, 16.39, 17.89], [1.89, 18.59, 19.32], [0.01, 0.01, 20.33], [0.0, 17.49, 20.92], [0.01, 19.67, 22.64], [3.78, 17.46, 23.14], [1.87, 18.55, 24.3], [1.03, 14.66, 43.73], [2.92, 16.62, 43.58], [2.93, 16.63, 40.97], [1.03, 14.66, 41.04], [1.03, 14.66, 38.18], [2.93, 16.63, 38.18], [2.93, 16.63, 35.39], [1.03, 14.66, 35.39], [1.03, 14.66, 32.61], [2.93, 16.63, 32.61], [2.91, 16.62, 29.81], [1.02, 14.67, 29.83], [1.04, 18.59, 27.05], [2.93, 16.63, 27.24], [1.03, 10.72, 43.73], [2.92, 12.68, 43.58], [2.93, 12.69, 40.97], [1.03, 10.73, 41.04], [1.03, 10.72, 38.18], [2.93, 12.69, 38.18], [2.93, 12.69, 35.39], [1.03, 10.72, 35.39], [1.03, 10.72, 32.61], [2.93, 12.69, 32.61], [2.94, 12.68, 29.79], [1.05, 10.73, 29.81], [0.97, 14.68, 27.01], [2.96, 12.67, 27.21], [1.03, 6.79, 43.73], [2.92, 8.75, 43.58], [2.93, 8.76, 40.97], [1.03, 6.79, 41.04], [1.03, 6.79, 38.18], [2.93, 8.76, 38.18], [2.93, 8.76, 35.39], [1.03, 6.79, 35.39], [1.03, 6.79, 32.61], [2.93, 8.76, 32.61], [2.95, 8.75, 29.79], [1.02, 6.78, 29.82], [1.13, 10.73, 26.97], [2.81, 8.7, 27.24], [1.03, 2.85, 43.73], [2.92, 4.81, 43.58], [2.93, 4.82, 40.97], [1.03, 2.86, 41.04], [1.03, 2.85, 38.18], [2.93, 4.82, 38.18], [2.93, 4.82, 35.39], [1.03, 2.85, 35.39], [1.03, 2.85, 32.61], [2.93, 4.82, 32.61], [2.91, 4.81, 29.79], [1.03, 2.85, 29.85], [0.98, 6.77, 26.99], [2.99, 4.77, 27.22], [1.03, 18.59, 43.73], [2.92, 0.88, 43.58], [2.93, 0.89, 40.97], [1.03, 18.6, 41.04], [1.03, 18.59, 38.18], [2.93, 0.89, 38.18], [2.93, 0.89, 35.39], [1.03, 18.59, 35.39], [1.03, 18.59, 32.61], [2.93, 0.89, 32.61], [2.93, 0.89, 29.81], [1.03, 18.59, 29.86], [1.03, 2.83, 27.0], [2.87, 0.87, 27.23]], "relaxed_positions_A": [[1.9, 1.1, 6.67], [0.0, 2.19, 7.73], [0.0, 0.0, 8.31], [0.0, 2.19, 9.99], [1.89, 3.28, 10.55], [1.89, 1.09, 11.61], [1.89, 3.28, 12.97], [1.89, 1.09, 14.02], [0.0, 2.19, 14.57], [1.89, 1.09, 16.29], [0.0, 2.19, 16.84], [0.0, 0.0, 17.89], [0.0, 2.17, 19.28], [1.89, 3.28, 20.34], [1.9, 1.1, 20.93], [1.9, 3.3, 22.61], [1.91, 1.1, 23.19], [0.04, 2.24, 24.22], [0.0, 4.38, 6.67], [1.89, 5.46, 7.73], [1.89, 3.28, 8.31], [1.89, 5.47, 9.99], [3.79, 6.56, 10.55], [0.0, 4.37, 11.61], [3.79, 6.56, 12.97], [0.0, 4.37, 14.02], [1.89, 5.46, 14.57], [3.79, 4.37, 16.29], [1.89, 5.46, 16.84], [1.89, 3.28, 17.89], [1.89, 5.45, 19.26], [3.78, 6.55, 20.29], [0.0, 4.37, 20.89], [3.78, 6.58, 22.53], [3.77, 4.42, 23.16], [1.84, 5.57, 24.18], [1.9, 7.65, 6.67], [0.0, 8.74, 7.73], [0.0, 6.56, 8.31], [0.0, 8.74, 9.99], [1.89, 9.84, 10.55], [1.89, 7.65, 11.61], [1.89, 9.84, 12.97], [1.89, 7.65, 14.02], [0.0, 8.74, 14.57], [1.89, 7.65, 16.29], [0.0, 8.74, 16.84], [0.0, 6.56, 17.89], [3.79, 8.74, 19.23], [1.89, 9.83, 20.26], [1.89, 7.65, 20.83], [1.9, 9.84, 22.49], [1.9, 7.68, 23.08], [0.06, 8.78, 24.11], [0.0, 10.93, 6.67], [1.89, 12.02, 7.73], [1.89, 9.84, 8.31], [1.89, 12.02, 9.99], [3.79, 13.12, 10.55], [0.0, 10.93, 11.61], [3.79, 13.12, 12.97], [0.0, 10.93, 14.02], [1.89, 12.02, 14.57], [3.79, 10.93, 16.29], [1.89, 12.02, 16.84], [1.89, 9.84, 17.89], [1.89, 12.03, 19.23], [0.0, 13.12, 20.27], [0.0, 10.93, 20.81], [3.78, 13.1, 22.51], [3.78, 10.92, 23.05], [1.85, 11.96, 24.13], [1.9, 14.21, 6.67], [0.0, 15.3, 7.73], [0.0, 13.12, 8.31], [0.0, 15.3, 9.99], [1.89, 16.39, 10.55], [1.89, 14.21, 11.61], [1.89, 16.39, 12.97], [1.89, 14.21, 14.02], [0.0, 15.3, 14.57], [1.89, 14.21, 16.29], [0.0, 15.3, 16.84], [0.0, 13.12, 17.89], [-0.0, 15.32, 19.26], [1.89, 16.4, 20.32], [1.89, 14.21, 20.85], [1.89, 16.37, 22.58], [1.9, 14.17, 23.09], [0.03, 15.2, 24.18], [0.0, 17.49, 6.67], [1.89, 18.58, 7.73], [1.89, 16.39, 8.31], [1.89, 18.58, 9.99], [3.79, 0.0, 10.55], [0.0, 17.49, 11.61], [3.79, 19.67, 12.97], [0.0, 17.49, 14.02], [1.89, 18.58, 14.57], [3.79, 17.49, 16.29], [1.89, 18.58, 16.84], [1.89, 16.39, 17.89], [1.89, 18.59, 19.28], [0.0, 0.01, 20.35], [-0.0, 17.49, 20.91], [0.01, 19.67, 22.62], [3.77, 17.45, 23.16], [1.86, 18.54, 24.21], [1.03, 14.65, 43.66], [2.91, 16.61, 43.51], [2.92, 16.62, 40.9], [1.02, 14.65, 40.97], [1.02, 14.65, 38.11], [2.92, 16.62, 38.11], [2.92, 16.62, 35.32], [1.02, 14.65, 35.32], [1.02, 14.65, 32.54], [2.92, 16.62, 32.54], [2.91, 16.63, 29.75], [1.02, 14.66, 29.67], [1.04, 18.59, 27.01], [2.93, 16.64, 27.12], [1.03, 10.71, 43.66], [2.91, 12.68, 43.51], [2.92, 12.69, 40.9], [1.02, 10.72, 40.97], [1.02, 10.72, 38.11], [2.92, 12.68, 38.11], [2.92, 12.68, 35.32], [1.02, 10.72, 35.32], [1.02, 10.72, 32.54], [2.92, 12.68, 32.54], [2.92, 12.69, 29.75], [1.03, 10.72, 29.65], [0.99, 14.67, 27.0], [2.95, 12.69, 27.15], [1.03, 6.78, 43.66], [2.91, 8.74, 43.51], [2.92, 8.75, 40.9], [1.02, 6.78, 40.97], [1.02, 6.78, 38.11], [2.92, 8.75, 38.11], [2.92, 8.75, 35.32], [1.02, 6.78, 35.32], [1.02, 6.78, 32.54], [2.92, 8.75, 32.54], [2.92, 8.75, 29.74], [1.02, 6.77, 29.65], [1.06, 10.72, 26.99], [2.85, 8.73, 27.15], [1.03, 2.85, 43.66], [2.91, 4.81, 43.51], [2.92, 4.82, 40.9], [1.02, 2.85, 40.97], [1.02, 2.85, 38.11], [2.92, 4.82, 38.11], [2.92, 4.82, 35.32], [1.02, 2.85, 35.32], [1.02, 2.85, 32.54], [2.92, 4.82, 32.54], [2.91, 4.81, 29.74], [1.02, 2.84, 29.68], [1.0, 6.77, 26.98], [2.98, 4.78, 27.1], [1.03, 18.58, 43.66], [2.91, 0.87, 43.51], [2.92, 0.88, 40.9], [1.02, 18.59, 40.97], [1.02, 18.59, 38.11], [2.92, 0.88, 38.11], [2.92, 0.88, 35.32], [1.02, 18.59, 35.32], [1.02, 18.59, 32.54], [2.92, 0.88, 32.54], [2.92, 0.88, 29.75], [1.03, 18.59, 29.71], [1.03, 2.84, 26.98], [2.87, 0.87, 27.1]], "largest_force_eV_per_A": 0.015}, "run_times": ["structure search with the learned potential PET-MAD and D3 (178 atoms): 240 s on 16 vCPUs (AMD EPYC).", "r²SCAN+rVV10 potentials and edges of a bulk crystal in our DFT code, 2 runs (2 to 6 atoms): 4 to 11 s each on 16 vCPUs (AMD EPYC).", "HSE06 band edges of a bulk crystal in our DFT code, 2 runs (2 to 6 atoms): 5 to 9 s each on 16 vCPUs (AMD EPYC).", "r²SCAN+rVV10 relaxation of a slab in our DFT code, 3 runs (70 to 178 atoms): 49 to 1,487 s each on 16 vCPUs (AMD EPYC, Intel Xeon).", "r²SCAN+rVV10 single point of a slab in our DFT code, 3 runs (70 to 178 atoms): 68 to 328 s each on 16 vCPUs (AMD EPYC, Intel Xeon)."]}